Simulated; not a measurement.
{"material": "Pnna BiNbO₄(010) on P-3m1 Ba₅Nb₄O₁₅(0001)", "family": "junctions of semiconductors and insulators", "design": {"substrate": "Ba5Nb4O15", "film": "BiNbO4", "fit": 1}, "method": "One abrupt interface between two stoichiometric slabs in vacuum, at 0 K, with the film strained to the substrate. Indices are on the axes of each space group's standard setting. Each crystal was relaxed beforehand in r²SCAN+rVV10 in VASP. The learned potential PET-MAD ranked its faces and endings, and with D3 chose the arrangement, and but for magnetic metals and some other magnets set the film's thinning and inner displacements and each slab's far face, which DFT holds as they are. r²SCAN+rVV10 in our DFT code (PAW, 480 eV, dipole correction) relaxed up to 6 Å on each side of the interface, and the same atoms of each slab alone, for up to three pairs of endings. The values are those of the pair with the highest work of separation less the cost of its two cuts, which is the potential's less what the bare slabs gain in DFT. Band edges are those of the unstrained bulk crystals in HSE06, plus any spin–orbit shift, lined up by the atoms' potentials in each slab's middle, and followed to the interface along any field there. The spin–orbit shifts of BiNbO₄ are HSE06's own, on that build. They're how far the whole zone's edges move, against the mean potential, when the coupling is turned on. The spin–orbit shifts of Ba₅Nb₄O₁₅ are from r²SCAN in VASP.", "check_against_measurements": {"summary": "The valence offsets were compared with published measurements on 103 pairs, whatever face was measured, and the conduction offsets on 40, many of them derived from measured gaps. They were 0.91 and 0.93 eV off (root mean square). Half of the valence offsets were within 0.38 eV, but 19 missed by over 1 eV, and the worst by 3.9 eV. Sorted afterwards, those with a face that is said to be made neutral by a partly filled plane, or with a warning of a field, did no better than predicting no change, and those with a gap of over 6 eV were about 1.2 eV off. The work and the dipole are unchecked. About a fifth of the library was added after this comparison: most of its magnets, ordered alloys and semimetals, every crystal of over 24 atoms, and those with Pr, Nd or a noble gas.", "properties": {"valence offset": {"bar": "missed, with a mean error in a change of 0.92 eV, against a bar of 0.35 and 1.76 for predicting no change", "least_change_taken_as_resolved": "0.95 eV"}, "conduction offset": {"bar": "missed, with a mean error in a change of 0.70 eV, against a bar of 0.35 and 1.42 for predicting no change", "least_change_taken_as_resolved": "0.95 eV"}}}, "warnings": ["Nothing tests how far the two crystals would react in time, or whether this interface could be grown. Other faces, endings or oxygen contents can give very different values."], "caution": "Some of these results are doubtful; see the notes after them.", "substrate": {"formula": "Ba5Nb4O15", "space_group": "P-3m1", "lattice_lengths_A": [5.789, 5.789, 11.753], "face": "(0001)", "cells_in_the_ending": 1, "outer_planes_before_relaxing": "Ba, O₃ at 0.5 Å, Nb at 1.3 Å, BaO₃ at 2.7 Å", "on_the_relaxed_bare_face": "each element's outermost atom lies at a depth of 0.0 Å for Ba, 0.3 Å for O and 1.1 Å for Nb", "hse06_gap_eV": 4.1, "r2scan_rvv10_gap_without_spin_orbit_coupling_eV": 3.18, "spin_orbit_coupling_included": true, "bare_ionisation_energy_eV": 5.95, "bare_electron_affinity_eV": 1.85}, "film": {"formula": "BiNbO4", "space_group": "Pnna", "lattice_lengths_A": [5.681, 11.672, 4.98], "face": "(010)", "cells_in_the_ending": 1, "outer_planes_before_relaxing": "Bi, O₂ at 1.2 Å, O₂ at 2.2 Å, Nb₂ at 2.9 Å (the cut goes through a plane of Bi₂, and leaves it partly filled, with Bi)", "on_the_relaxed_bare_face": "each element's outermost atom lies at a depth of 0.0 Å for Bi, 0.4 Å for O and 2.1 Å for Nb", "note": "The lattice lengths are the unstrained crystal's, and the bare levels the strained film's.", "hse06_gap_eV": 4.03, "r2scan_rvv10_gap_without_spin_orbit_coupling_eV": 3.42, "spin_orbit_coupling_included": true, "bare_ionisation_energy_eV": 6.01, "bare_electron_affinity_eV": 1.98}, "fit": "2 cells of BiNbO₄(010) on 2 of Ba₅Nb₄O₁₅(0001), with [100] along [11-20], in 58.0 Å² and 192 atoms; the film is strained by +1.9% and +0.7% in the plane and −0.7% along its normal", "values": {"valence_offset_eV": -0.0, "conduction_offset_eV": -0.08, "work_of_separation_J_per_m2": 1.16, "shortest_distance_across_A": 2.12, "interface_dipole_eV": 0.06, "alignment": "between types I and II, as the two valence edges are nearly level"}, "standard_errors": {}, "definitions": {"valence_offset_eV": "The film's valence edge less the substrate's.", "conduction_offset_eV": "The film's conduction edge less the substrate's.", "work_of_separation_J_per_m2": "The energy to part the interface into two relaxed slabs, with the film still strained.", "shortest_distance_across_A": "The shortest distance between an atom of the substrate and one of the film.", "interface_dipole_eV": "How far joining raises the film's levels against the substrate's, from where a common vacuum level puts them."}, "search": ["the learned potential PET-MAD, with D3's dispersion, relaxed 32 placings, and has a work of separation of 1.19 J/m² for this one", "Ba₅Nb₄O₁₅ ends, before relaxing and in one cell of its face, in Ba, O₃ at 0.5 Å, Nb at 1.3 Å, BaO₃ at 2.7 Å", "BiNbO₄ ends, before relaxing and in one cell of its face, in Bi, O₂ at 1.2 Å, O₂ at 2.2 Å, Nb₂ at 2.9 Å (the cut goes through a plane of Bi₂, and leaves it partly filled, with Bi)"], "other_endings": [], "bonding": "shortest distance across 2.12 Å (Bi–O, the film's atom first); contacts within 1.17 times their covalent radii and 0.7 Å of both atoms' shortest: Bi–O 3.4 per nm² at 2.12–2.17 Å, O–Ba 17.2 per nm² at 2.55–3.07 Å", "structure": {"cell_A": [[5.789, 0.0, 0.0], [0.0, 10.027, 0.0], [0.0, 0.0, 60.48]], "symbols": "Ba O O O Nb Ba O O O Nb Ba O O O Nb O O O Ba Nb O O O Ba Ba O O O Nb Ba O O O Nb Ba O O O Nb O O O Ba Nb O O O Ba Ba O O O Nb Ba O O O Nb Ba O O O Nb O O O Ba Nb O O O Ba Ba O O O Nb Ba O O O Nb Ba O O O Nb O O O Ba Nb O O O Ba Bi O O O O Nb Nb O O O O Bi Bi O O O O Nb Nb O O O O Bi Bi O O O O Nb Nb O O O O Bi Bi O O O O Nb Nb O O O O Bi Bi O O O O Nb Nb O O O O Bi Bi O O O O Nb Nb O O O O Bi Bi O O O O Nb Nb O O O O Bi Bi O O O O Nb Nb O O O O Bi", "substrate_atoms": 96, "positions_from_the_learned_potential_A": [[0.0, 3.35, 7.49], [2.9, 3.38, 7.75], [1.41, 0.83, 7.74], [4.37, 0.81, 7.74], [5.79, 0.0, 8.56], [2.89, 1.67, 9.8], [5.79, 1.72, 10.05], [1.41, 4.15, 10.06], [4.38, 4.16, 10.05], [0.0, 3.34, 11.1], [0.0, 0.0, 12.33], [4.34, 2.51, 12.33], [1.45, 2.51, 12.33], [-0.0, 5.01, 12.33], [2.89, 1.67, 13.57], [2.89, 3.32, 14.59], [1.47, 0.85, 14.59], [4.32, 0.85, 14.59], [-0.0, 3.34, 14.79], [0.0, 0.0, 16.06], [-0.0, 1.65, 16.89], [1.47, 4.19, 16.89], [4.32, 4.19, 16.89], [2.89, 1.67, 17.37], [-0.0, 3.34, 19.05], [2.89, 3.37, 19.52], [1.43, 0.82, 19.52], [4.36, 0.82, 19.52], [0.0, 0.0, 20.35], [2.89, 1.67, 21.63], [-0.0, 1.7, 21.82], [1.43, 4.17, 21.82], [4.36, 4.17, 21.82], [-0.0, 3.34, 22.85], [0.0, 0.0, 24.08], [4.34, 2.51, 24.08], [1.45, 2.51, 24.08], [-0.0, 5.01, 24.08], [2.91, 1.66, 25.34], [2.97, 3.34, 26.38], [1.45, 0.87, 26.32], [4.34, 0.78, 26.27], [0.11, 3.32, 26.63], [5.7, 10.02, 27.75], [5.49, 1.6, 28.64], [1.8, 3.94, 28.8], [4.57, 4.55, 28.71], [3.71, 2.55, 30.32], [2.9, 8.36, 7.49], [0.0, 8.39, 7.75], [4.31, 5.84, 7.74], [1.47, 5.82, 7.74], [2.89, 5.01, 8.56], [5.79, 6.69, 9.8], [2.89, 6.73, 10.05], [4.3, 9.17, 10.06], [1.49, 9.17, 10.05], [2.89, 8.36, 11.1], [2.89, 5.01, 12.33], [1.45, 7.52, 12.33], [4.34, 7.52, 12.33], [2.89, -0.0, 12.33], [-0.0, 6.68, 13.57], [-0.0, 8.33, 14.59], [4.36, 5.86, 14.59], [1.43, 5.86, 14.59], [2.89, 8.36, 14.79], [2.89, 5.01, 16.06], [2.89, 6.66, 16.89], [4.36, 9.2, 16.89], [1.43, 9.2, 16.89], [-0.0, 6.68, 17.37], [2.89, 8.36, 19.05], [5.79, 8.38, 19.52], [4.32, 5.84, 19.52], [1.47, 5.84, 19.52], [2.89, 5.01, 20.35], [-0.0, 6.68, 21.63], [2.89, 6.71, 21.82], [4.32, 9.18, 21.82], [1.47, 9.18, 21.82], [2.89, 8.36, 22.85], [2.89, 5.01, 24.08], [1.45, 7.52, 24.08], [4.34, 7.52, 24.08], [2.89, -0.0, 24.08], [0.04, 6.69, 25.33], [0.06, 8.35, 26.31], [4.27, 5.89, 26.31], [1.39, 5.78, 26.3], [2.84, 8.37, 26.62], [3.1, 5.03, 27.73], [2.54, 6.54, 28.59], [4.4, 9.07, 28.56], [1.4, 9.47, 28.83], [3.66, 7.64, 30.59], [4.0, 7.72, 52.99], [4.88, 4.42, 52.3], [2.16, 8.5, 52.44], [0.43, 6.65, 51.23], [3.53, 6.71, 51.21], [1.66, 7.86, 50.68], [4.68, 5.24, 50.57], [0.49, 4.15, 49.93], [3.34, 9.19, 49.93], [5.02, 6.16, 48.81], [2.13, 7.05, 48.92], [4.08, 7.74, 47.72], [1.16, 5.53, 47.73], [0.2, 7.07, 46.59], [3.09, 6.21, 46.58], [4.7, 9.12, 45.5], [1.8, 4.15, 45.48], [3.53, 5.37, 44.84], [0.63, 7.87, 44.82], [4.7, 6.65, 44.18], [1.81, 6.62, 44.16], [0.2, 8.72, 43.08], [3.1, 4.56, 43.07], [4.06, 8.04, 41.93], [1.18, 5.23, 41.94], [5.05, 4.55, 40.78], [2.14, 8.71, 40.79], [0.54, 6.62, 39.69], [3.43, 6.65, 39.71], [1.71, 7.9, 39.03], [4.6, 5.39, 39.04], [0.54, 4.15, 38.36], [3.43, 9.12, 38.38], [5.04, 6.2, 37.28], [2.15, 7.05, 37.29], [4.08, 7.74, 36.14], [1.16, 5.53, 36.14], [0.26, 7.16, 35.05], [3.16, 6.12, 35.02], [4.42, 8.89, 33.72], [1.52, 4.4, 33.84], [3.4, 5.33, 33.2], [0.55, 7.9, 33.24], [4.83, 6.39, 32.66], [1.96, 6.87, 32.7], [0.21, 8.53, 31.39], [2.84, 4.84, 31.38], [0.94, 5.16, 30.32], [4.0, 2.71, 52.99], [4.88, 9.43, 52.3], [2.16, 3.49, 52.44], [0.43, 1.64, 51.23], [3.53, 1.7, 51.21], [1.66, 2.85, 50.68], [4.68, 0.23, 50.57], [0.49, 9.17, 49.93], [3.34, 4.18, 49.93], [5.02, 1.15, 48.81], [2.13, 2.03, 48.92], [4.08, 2.72, 47.72], [1.16, 0.52, 47.73], [0.2, 2.06, 46.59], [3.09, 1.19, 46.58], [4.7, 4.11, 45.5], [1.8, 9.16, 45.48], [3.53, 0.35, 44.84], [0.63, 2.86, 44.82], [4.7, 1.64, 44.18], [1.81, 1.6, 44.16], [0.2, 3.7, 43.08], [3.1, 9.58, 43.07], [4.06, 3.02, 41.93], [1.18, 0.22, 41.94], [5.05, 9.56, 40.78], [2.14, 3.7, 40.79], [0.54, 1.61, 39.69], [3.43, 1.64, 39.71], [1.71, 2.89, 39.03], [4.6, 0.38, 39.04], [0.54, 9.16, 38.36], [3.43, 4.11, 38.38], [5.04, 1.19, 37.28], [2.15, 2.04, 37.29], [4.08, 2.72, 36.14], [1.16, 0.52, 36.14], [0.25, 2.13, 35.03], [3.16, 1.12, 35.03], [4.41, 3.84, 33.76], [1.54, 9.4, 33.77], [3.44, 0.36, 33.24], [0.52, 2.96, 33.24], [4.85, 1.41, 32.62], [1.93, 1.89, 32.7], [0.14, 3.53, 31.37], [2.93, 9.95, 31.37], [0.92, 0.37, 30.77]], "relaxed_positions_A": [[0.0, 3.35, 7.49], [2.9, 3.38, 7.75], [1.41, 0.83, 7.74], [4.37, 0.81, 7.74], [5.79, 0.0, 8.56], [2.89, 1.67, 9.8], [5.79, 1.72, 10.05], [1.41, 4.15, 10.06], [4.38, 4.16, 10.05], [0.0, 3.34, 11.1], [0.0, 0.0, 12.33], [4.34, 2.51, 12.33], [1.45, 2.51, 12.33], [0.0, 5.01, 12.33], [2.89, 1.67, 13.57], [2.89, 3.32, 14.59], [1.47, 0.85, 14.59], [4.32, 0.85, 14.59], [0.0, 3.34, 14.79], [0.0, 0.0, 16.06], [0.0, 1.65, 16.89], [1.47, 4.19, 16.89], [4.32, 4.19, 16.89], [2.89, 1.67, 17.37], [0.0, 3.34, 19.05], [2.89, 3.37, 19.52], [1.43, 0.82, 19.52], [4.36, 0.82, 19.52], [0.0, 0.0, 20.35], [2.89, 1.67, 21.63], [0.0, 1.7, 21.82], [1.43, 4.17, 21.82], [4.36, 4.17, 21.82], [0.0, 3.34, 22.85], [0.0, 0.0, 24.08], [4.34, 2.51, 24.08], [1.45, 2.51, 24.08], [0.0, 5.01, 24.08], [2.91, 1.66, 25.33], [2.97, 3.34, 26.38], [1.46, 0.87, 26.32], [4.35, 0.79, 26.27], [0.11, 3.32, 26.62], [5.7, 10.02, 27.74], [5.49, 1.59, 28.64], [1.79, 3.93, 28.8], [4.57, 4.55, 28.71], [3.7, 2.55, 30.31], [2.9, 8.36, 7.49], [0.0, 8.39, 7.75], [4.31, 5.84, 7.74], [1.47, 5.82, 7.74], [2.89, 5.01, 8.56], [5.79, 6.69, 9.8], [2.89, 6.73, 10.05], [4.3, 9.17, 10.06], [1.49, 9.17, 10.05], [2.89, 8.36, 11.1], [2.89, 5.01, 12.33], [1.45, 7.52, 12.33], [4.34, 7.52, 12.33], [2.89, 0.0, 12.33], [0.0, 6.68, 13.57], [0.0, 8.33, 14.59], [4.36, 5.86, 14.59], [1.43, 5.86, 14.59], [2.89, 8.36, 14.79], [2.89, 5.01, 16.06], [2.89, 6.66, 16.89], [4.36, 9.2, 16.89], [1.43, 9.2, 16.89], [0.0, 6.68, 17.37], [2.89, 8.36, 19.05], [5.79, 8.38, 19.52], [4.32, 5.84, 19.52], [1.47, 5.84, 19.52], [2.89, 5.01, 20.35], [0.0, 6.68, 21.63], [2.89, 6.71, 21.82], [4.32, 9.18, 21.82], [1.47, 9.18, 21.82], [2.89, 8.36, 22.85], [2.89, 5.01, 24.08], [1.45, 7.52, 24.08], [4.34, 7.52, 24.08], [2.89, 0.0, 24.08], [0.04, 6.69, 25.32], [0.06, 8.35, 26.31], [4.28, 5.89, 26.31], [1.39, 5.78, 26.29], [2.84, 8.37, 26.6], [3.1, 5.02, 27.72], [2.53, 6.53, 28.58], [4.41, 9.06, 28.56], [1.4, 9.47, 28.84], [3.64, 7.64, 30.56], [4.0, 7.73, 52.99], [4.88, 4.42, 52.3], [2.16, 8.5, 52.43], [0.43, 6.65, 51.23], [3.53, 6.71, 51.21], [1.66, 7.87, 50.68], [4.68, 5.25, 50.56], [0.49, 4.16, 49.93], [3.34, 9.19, 49.92], [5.02, 6.16, 48.8], [2.13, 7.05, 48.91], [4.07, 7.74, 47.72], [1.16, 5.53, 47.73], [0.2, 7.07, 46.59], [3.09, 6.21, 46.58], [4.7, 9.13, 45.5], [1.8, 4.15, 45.48], [3.53, 5.37, 44.83], [0.63, 7.88, 44.82], [4.7, 6.65, 44.18], [1.8, 6.62, 44.16], [0.2, 8.72, 43.08], [3.1, 4.56, 43.07], [4.06, 8.04, 41.93], [1.18, 5.23, 41.93], [5.05, 4.55, 40.78], [2.14, 8.71, 40.79], [0.54, 6.62, 39.69], [3.43, 6.65, 39.71], [1.71, 7.9, 39.03], [4.6, 5.39, 39.04], [0.54, 4.15, 38.36], [3.43, 9.13, 38.38], [5.04, 6.21, 37.28], [2.15, 7.06, 37.29], [4.07, 7.74, 36.13], [1.16, 5.53, 36.14], [0.25, 7.16, 35.05], [3.15, 6.13, 35.02], [4.4, 8.89, 33.73], [1.51, 4.4, 33.84], [3.39, 5.33, 33.19], [0.53, 7.9, 33.23], [4.81, 6.4, 32.65], [1.94, 6.87, 32.71], [0.19, 8.55, 31.39], [2.82, 4.84, 31.38], [0.93, 5.15, 30.29], [4.0, 2.71, 52.99], [4.88, 9.43, 52.3], [2.16, 3.49, 52.43], [0.43, 1.64, 51.23], [3.53, 1.7, 51.21], [1.66, 2.85, 50.68], [4.68, 0.23, 50.56], [0.49, 9.17, 49.93], [3.34, 4.18, 49.92], [5.02, 1.15, 48.8], [2.13, 2.03, 48.91], [4.07, 2.72, 47.72], [1.16, 0.52, 47.73], [0.2, 2.06, 46.59], [3.09, 1.19, 46.58], [4.7, 4.11, 45.5], [1.8, 9.16, 45.48], [3.53, 0.35, 44.83], [0.63, 2.86, 44.82], [4.7, 1.64, 44.18], [1.8, 1.6, 44.16], [0.2, 3.7, 43.08], [3.1, 9.58, 43.07], [4.06, 3.03, 41.93], [1.18, 0.22, 41.93], [5.05, 9.56, 40.78], [2.14, 3.7, 40.79], [0.54, 1.61, 39.69], [3.43, 1.64, 39.71], [1.71, 2.89, 39.03], [4.6, 0.38, 39.04], [0.54, 9.16, 38.36], [3.43, 4.11, 38.38], [5.04, 1.19, 37.28], [2.15, 2.04, 37.29], [4.07, 2.72, 36.13], [1.16, 0.52, 36.14], [0.24, 2.13, 35.03], [3.15, 1.12, 35.03], [4.39, 3.85, 33.76], [1.52, 9.4, 33.77], [3.42, 0.36, 33.23], [0.5, 2.96, 33.23], [4.83, 1.41, 32.62], [1.91, 1.88, 32.71], [0.14, 3.54, 31.37], [2.91, 9.95, 31.37], [0.91, 0.36, 30.75]], "largest_force_eV_per_A": 0.075}, "notes_on_the_results": {"warnings": ["BiNbO₄'s bare levels, and so the dipole, are those of its partly filled plane, and may be far from a real surface's. So may the line-up, where the crystals hardly bond.", "The joined cell has rearranged, moving an atom of Ba in Ba₅Nb₄O₁₅ by 2.8 Å, and another search could end elsewhere.", "The crystals have begun to react or mix, and the values include that. These atoms have lost at least half of their shortest bonds to their own crystal, and are bonded to the other: 2 Ba of Ba₅Nb₄O₁₅ (from O to O).", "The comparison with measurements had no search of the whole zone, and took every spin–orbit shift from r²SCAN, so it doesn't test how the edges of BiNbO₄ are found here."]}, "run_times": ["structure search with the learned potential PET-MAD and D3 (192 atoms): 849 s on 16 vCPUs (Intel Xeon).", "r²SCAN+rVV10 potentials and edges of a bulk crystal in our DFT code, 2 runs (24 atoms): 6 s each on 16 vCPUs (AMD EPYC).", "HSE06 band edges of a bulk crystal in our DFT code, 2 runs (24 atoms): 8 to 9 s each on 60 vCPUs (AMD EPYC).", "r²SCAN+rVV10 relaxation of a slab in our DFT code, 3 runs (96 to 192 atoms): 99 to 583 s each on 16 vCPUs (AMD EPYC).", "r²SCAN+rVV10 single point of a slab in our DFT code, 3 runs (96 to 192 atoms): 56 to 165 s each on 16 vCPUs (AMD EPYC).", "HSE06 band edges of Ba₅Nb₄O₁₅, at listed points and over the zone, in our DFT code (24 atoms): 21 s on 16 vCPUs (AMD EPYC).", "HSE06 band edges of BiNbO₄, at listed points and over the zone, in our DFT code (24 atoms): 23 s on 16 vCPUs (Intel Xeon).", "HSE06 band edges of BiNbO₄ over the zone, without and with spin–orbit coupling, each started from r²SCAN, in our DFT code (24 atoms): 399 s on 16 vCPUs (Intel Xeon)."]}